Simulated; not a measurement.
{"formula": "Ba3Sc2MoO9", "space_group": "P-3m1", "property": "elastic stiffness", "method": {"name": "r²SCAN, from the stresses under strains of about 1% with the atoms relaxed, at 0 K", "program": "dft", "known_error": "In our tests of r²SCAN on semiconductors and insulators without moments, the bulk modulus was typically 6% from the measured one (167 crystals), and the shear modulus 4%, mostly too high (57)."}, "notes": ["The constants are the independent ones, in Voigt's notation, with x along a and y in the plane of a and b.", "The first three moduli are a polycrystal's, as Hill's means of Reuss's and Voigt's bounds, and they give the sound speeds and the Debye temperature. The hydrostatic bulk modulus is a single crystal's, in the limit of zero pressure. The minimum conductivity is Cahill's estimate of what vibrations alone would carry in the same solid fully disordered, at high temperature, and isn't the crystal's.", "An elastically stable crystal can still have unstable vibrations.", "The remaining notes are on the crystal's structure and ground state.", "The gap in r²SCAN is typically 20 to 30% too narrow, by our tests."], "structure": {"cell": {"a": 5.819, "c": 7.14}, "sites": [["Ba", "1a", 0, 0, 0], ["Ba", "2d", "1/3", "2/3", 0.326], ["Sc", "2d", "1/3", "2/3", 0.8433], ["Mo", "1b", 0, 0, 0.5], ["O", "3e", 0.5, 0, 0], ["O", "6i", 0.157, 0.843, 0.6545]], "relaxed_in": "r²SCAN", "starting_structure": "a guess, made by putting other elements into another crystal's structure, and relaxing or resizing it with learned potentials"}, "values": {"bulk_modulus_GPa": 141, "shear_modulus_GPa": 88.8, "young_modulus_GPa": 220, "poisson_ratio": 0.24, "elastically_stable": true, "elastic_constants_GPa": {"C11": 262, "C12": 83.3, "C13": 79.5, "C33": 264, "C44": 86.4, "C14": 2.9}, "density_g_per_cm3": 5.88, "hydrostatic_bulk_modulus_GPa": 141, "bulk_modulus_bounds_GPa": [141, 141], "shear_modulus_bounds_GPa": [88.7, 88.9], "universal_anisotropy_index": 0.01, "bulk_over_shear_modulus": 1.59, "young_moduli_along_x_y_z_GPa": [223, 223, 228], "linear_compressibilities_along_x_y_z_per_TPa": [2.35, 2.35, 2.37], "longitudinal_sound_speed_km_per_s": 6.65, "transverse_sound_speed_km_per_s": 3.88, "mean_sound_speed_km_per_s": 4.31, "debye_temperature_K": 533, "minimum_lattice_thermal_conductivity_W_per_m_K": 1.4}, "ground_state": {"method": "r²SCAN", "program": "dft", "energy_above_hull_meV_per_atom": 0, "magnetic_order": "none"}, "run_times": {"this_property": ["r²SCAN relaxation in a fixed cell for the elastic constants, 4 runs (15 atoms, 100 k-points): from 8 s (4 steps) to 18 s (5 steps) on 16 vCPUs (AMD EPYC), summing to 57 s."]}}